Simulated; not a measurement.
{"series": "Ordered monolayers: R–SO₃H → RSO₃* + H*; bare rutile TiO₂(110); 3.49 molecules per nm²", "what_changes": "the tail", "about": "These values are gathered from the members' own records, and the series may have further members that aren't given here. A pair of members is compared in the methods that have both. The methods disagree on it if two put it in opposite orders, each by more than any stated margin, and it's otherwise too close to tell if one is within that margin. Signs are counted likewise. A percentage is null where the mean size is within the margin. Agreement between methods doesn't show that they're right.", "quantities": [{"quantity": "the energy of the equation, per molecule, in eV", "members": [{"member": "R = butyl", "rev-vdW-DF2": -2.14, "r²SCAN+rVV10": -2.41, "optB88-vdW": -2.43, "BEEF-vdW": -1.55}, {"member": "R = phenyl", "rev-vdW-DF2": -2.15, "r²SCAN+rVV10": -2.44, "optB88-vdW": -2.44, "BEEF-vdW": -1.61}, {"member": "R = octyl", "rev-vdW-DF2": -2.47, "r²SCAN+rVV10": -2.71, "optB88-vdW": -2.91, "BEEF-vdW": -1.95}, {"member": "R = 1H,1H,2H,2H-perfluorodecyl", "rev-vdW-DF2": -2.42, "r²SCAN+rVV10": -2.82, "optB88-vdW": -3.02, "BEEF-vdW": -2.11}, {"member": "R = dodecyl", "rev-vdW-DF2": -2.84, "r²SCAN+rVV10": -3.11, "optB88-vdW": -3.41, "BEEF-vdW": -2.16}, {"member": "R = octadecyl", "rev-vdW-DF2": -3.28, "r²SCAN+rVV10": -3.5, "optB88-vdW": -4.04, "BEEF-vdW": -2.66}], "agreement": {"margin": 0.1, "r²SCAN+rVV10 against rev-vdW-DF2": {"on_each_member's_sign": {"agree": 6, "disagree": 0}, "on_each_pair's_order": {"agree": 13, "disagree": 0, "too_close_to_tell": 2}, "mean_difference": -0.282, "mean_absolute_difference_as_percent_of_the_mean_size": 11.0, "mean_absolute_difference_in_changes_between_members_as_percent_of_their_mean_size": 13.4}, "optB88-vdW against rev-vdW-DF2": {"on_each_member's_sign": {"agree": 6, "disagree": 0}, "on_each_pair's_order": {"agree": 13, "disagree": 0, "too_close_to_tell": 2}, "mean_difference": -0.492, "mean_absolute_difference_as_percent_of_the_mean_size": 19.3, "mean_absolute_difference_in_changes_between_members_as_percent_of_their_mean_size": 43.6}, "BEEF-vdW against rev-vdW-DF2": {"on_each_member's_sign": {"agree": 6, "disagree": 0}, "on_each_pair's_order": {"agree": 12, "disagree": 0, "too_close_to_tell": 3}, "mean_difference": 0.543, "mean_absolute_difference_as_percent_of_the_mean_size": 21.3, "mean_absolute_difference_in_changes_between_members_as_percent_of_their_mean_size": 28.1}}}, {"quantity": "the change of work function, in eV"}]}